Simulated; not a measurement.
{"formula": "Pd7Bi2", "space_group": "P4_2/mnm", "property": "plasma frequency and Fermi velocity", "method": {"name": "r²SCAN", "program": "The DFT code and BoltzTraP2 26.3.1", "known_error": "In our tests on 28 metals, its plasma frequencies missed the measured ones by 13% in the median and were mostly too high, most of all in the magnets Fe and FeSn, at 1.7 and 2.6 times the measured."}, "notes": ["BoltzTraP2 interpolated the bands from 1152 irreducible k-points. The sums over the Fermi surface are at 300 K, without spin–orbit coupling. The plasma frequency is Drude's, unscreened. All electrons are taken to have one mean free path λ, which isn't calculated. Correlations that make electrons heavier are left out."], "structure": {"cell": {"a": 8.527, "c": 4.205}, "sites": [["Pd", "2a", 0, 0, 0], ["Pd", "4f", 0.34, 0.34, 0], ["Pd", "8i", 0.0032, 0.337, 0], ["Bi", "4g", 0.3251, 0.6749, 0]], "relaxed_in": "r²SCAN", "starting_structure": "a guess, made by putting other elements into another crystal's structure, and relaxing or resizing it with learned potentials"}, "values": {"plasma_frequency_eV": 3.49, "rms_fermi_velocity_1e5_m_per_s": 4.1, "resistivity_times_mean_free_path_1e-16_ohm_m2": 18.5, "lowest_plasma_frequency_eV": 3.42, "highest_plasma_frequency_eV": 3.53, "resistivity_times_mean_free_path_along_best_axis_1e-16_ohm_m2": 17.7, "resistivity_times_mean_free_path_along_worst_axis_1e-16_ohm_m2": 18.9}, "ground_state": {"method": "r²SCAN", "program": "dft", "energy_above_hull_meV_per_atom": 3, "magnetic_order": "none"}, "notes_on_the_results": {"notes": ["The plasma frequency is 3.53 eV in the ab plane and 3.42 along c, with a root mean square of 3.49. On their own k-mesh, these sums have 0.47 states per eV and atom at the Fermi level.", "The resistivity times λ is 18.9 × 10⁻¹⁶ Ω m² in the ab plane and 17.7 along c, with a harmonic mean of 18.5."]}, "run_times": {"this_property": ["r²SCAN single point with band energies, 11 runs (18 atoms, 160 k-points): from 17 s (bands at 36 k-points) to 2.7 min (bands at 320 k-points) on 16 vCPUs (Intel Xeon), summing to 12 min.", "BoltzTraP2, band interpolation and Boltzmann transport, 5 runs (18 atoms): from 4 s (12 bands, 36 irreducible k-points) to 10 s (14 bands, 1,152 irreducible k-points) on 4 vCPUs (AMD EPYC), summing to 31 s.", "Together these used 3.2 vCPU-hours."]}}